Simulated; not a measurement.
{"formula": "Sr2AgSn3", "space_group": "Fmmm", "property": "orbital make-up of the electronic states", "method": {"name": "r²SCAN, with Löwdin's projections of the states", "program": "our DFT code", "known_error": "In our tests on 61 crystals, our DFT code and VASP agreed within 0.05 eV on a centre and 1 point on a share nine times in ten, but another choice of orbitals often changes a share by 10 to 60% of itself, and typically moves a centre by 0.1 eV, or by 0.3 for an early metal's d and 0.7 for a metal's p."}, "notes": ["Our DFT code projects the states on free atoms' orbitals, made orthogonal by Löwdin's method, and our own script averages over energy, so counts and shares are approximate.", "A shell's centre is the mean energy of the middle 80% of its filled states, over all its element's atoms, and its marks are the means around their 10% and 90% points. Its count includes its share of the bonds, so a formally empty shell has one too.", "Energies are from the Fermi level, and states are counted down to −12 eV, or −17 for Sn 5s and Sn 5p. A shell may have gaps between its marks, so its centre is a mean and needn't be a level. Weight in a distant band can pull a mark far out, and the centre too.", "Densities of states are of both spins, and are converged to about 5%, except beside narrow peaks and in dips. Those at the Fermi level are averaged over about 0.1 eV, so beside a steep edge they take in its tail.", "The rest of the states lies in shells that aren't named, such as most elements' outer s, or in no orbital, as between the atoms. Most metals' empty p shells aren't projected on, so their neighbours' counts and shares take in part of that weight.", "The empty d shell of Sr is projected on for the shares, and not for the counts.", "The d shell of Sr is wide enough to take in part of the neighbours' states, so its weight at the Fermi level can be too high.", "These states are calculated without spin–orbit coupling, which would split Sn 5p."], "values": {"filled_shells": {"Ag 4d": {"electrons_per_atom": 9.8, "centre_eV": -5.3, "lower_mark_eV": -6.0, "upper_mark_eV": -4.7}, "Sn 5s": {"electrons_per_atom": 1.5, "centre_eV": -7.73, "lower_mark_eV": -9.6, "upper_mark_eV": -3.5}, "Sn 5p": {"electrons_per_atom": 3.4, "centre_eV": -2.44, "lower_mark_eV": -6.2, "upper_mark_eV": -0.7}}, "states_at_the_fermi_level_per_eV_per_atom": 0.24, "mean_states_per_eV_per_atom_in_ranges_from_the_fermi_level": {"−1.5 to 0 eV": 0.4, "−0.3 to 0 eV": 0.24, "0 to 0.3 eV": 0.26, "0 to 1.5 eV": 0.41}, "shares_at_the_fermi_level_percent": {"Sn 5p": 47, "Sr 4d": 39, "Sn 5s": 3, "Ag 4d": 1, "the rest": 9}, "states_at_the_fermi_level_per_eV_per_atom_of_its_element": {"Sr 4d": 0.29, "Ag 4d": 0.022, "Sn 5s": 0.017, "Sn 5p": 0.23}}, "structure": {"cell": {"a": 9.52, "b": 9.502, "c": 16.444}, "sites": [["Sr", "8f", 0.25, 0.25, 0.25], ["Sr", "8g", 0.2452, 0, 0], ["Ag", "8i", 0, 0, 0.3329], ["Sn", "8i", 0, 0, 0.1699], ["Sn", "16m", 0, 0.2429, 0.4151]], "relaxed_in": "r²SCAN", "starting_structure": "a guess, made by putting other elements into a known structure and scaling its cell"}, "ground_state": {"method": "r²SCAN", "program": "our DFT code", "energy_above_hull_meV_per_atom": 12, "magnetic_order": "none"}, "notes_on_the_results": {"notes": ["Within 1.5 eV of the Fermi level the density of states, per eV and atom and averaged over about 0.1 eV, is highest (0.66) at the lower end of that range. Within 1.5 eV of the Fermi level it is lowest (0.22) at −0.10 eV."]}, "run_times": {"this_property": ["Our DFT code, r²SCAN single point with density of states, 2 runs (12 atoms, 6×6×6 k-mesh, 11×11×11 k-mesh for the density of states): 69 to 70 s each on 16 vCPUs (Intel Xeon).", "Of these, the runs added for the analysis of the shells (methods run: r²SCAN) used 19 vCPU-minutes.", "Of these, the runs added for the analysis of the Fermi level (methods run: r²SCAN) used 18 vCPU-minutes.", "A calculation may also rest on runs that weren't added for it."]}}